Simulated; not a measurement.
{"series": "Ordered monolayers: R–SO₃H → RSO₃* + ½ H₂; bare Ag(111); 3.47 molecules per nm²", "what_changes": "the tail", "about": "These values are gathered from the members' own records, and the series may have further members that aren't given here. A pair of members is compared in the methods that have both. The methods disagree on it if two put it in opposite orders, each by more than any stated margin, and it's otherwise too close to tell if one is within that margin. Signs are counted likewise. A percentage is null where the mean size is within the margin. Agreement between methods doesn't show that they're right.", "quantities": [{"quantity": "the energy of the equation, per molecule, in eV", "methods_and_checks": ["Plane-wave PAW DFT in VASP 6.6.1, at 0 K with no vibrations. rev-vdW-DF2 relaxed the structures, and r²SCAN+rVV10, optB88-vdW and BEEF-vdW are single points on those. These calculations missed our marks against measured monolayers, as their changes of work function are off by 69 to 87%, mostly too negative, and their energies are unchecked. A second, harder search of 55 random layers found a packing over 0.1 eV lower for 3 of them, by up to 0.3 eV (16%). It moved their changes of work function, which depend strongly on the packing, by about 0.14 eV (12%) on average, and by up to 1.6 eV."], "members": [{"member": "R = butyl", "rev-vdW-DF2": -1.02, "r²SCAN+rVV10": -1.37, "optB88-vdW": -1.3, "BEEF-vdW": -0.62}, {"member": "R = phenyl", "rev-vdW-DF2": -1.02, "r²SCAN+rVV10": -1.34, "optB88-vdW": -1.26, "BEEF-vdW": -0.81}, {"member": "R = octyl", "rev-vdW-DF2": -1.33, "r²SCAN+rVV10": -1.63, "optB88-vdW": -1.72, "BEEF-vdW": -1.02}, {"member": "R = 1H,1H,2H,2H-perfluorodecyl", "rev-vdW-DF2": -1.54, "r²SCAN+rVV10": -2.08, "optB88-vdW": -2.2, "BEEF-vdW": -1.51}, {"member": "R = dodecyl", "rev-vdW-DF2": -1.7, "r²SCAN+rVV10": -1.98, "optB88-vdW": -2.25, "BEEF-vdW": -1.34}, {"member": "R = octadecyl", "rev-vdW-DF2": -2.22, "r²SCAN+rVV10": -2.48, "optB88-vdW": -2.98, "BEEF-vdW": -1.81}], "agreement": {"margin": 0.1, "all methods": {"on_each_member's_sign": {"agree": 6, "disagree": 0}, "on_each_pair's_order": {"agree": 13, "disagree": 1, "too_close_to_tell": 1}}, "r²SCAN+rVV10 against rev-vdW-DF2": {"on_each_member's_sign": {"agree": 6, "disagree": 0}, "on_each_pair's_order": {"agree": 13, "disagree": 0, "too_close_to_tell": 2}, "mean_difference": -0.342, "mean_absolute_difference_as_percent_of_the_mean_size": 23.2, "mean_absolute_difference_in_changes_between_members_as_percent_of_their_mean_size": 19.8}, "optB88-vdW against rev-vdW-DF2": {"on_each_member's_sign": {"agree": 6, "disagree": 0}, "on_each_pair's_order": {"agree": 13, "disagree": 0, "too_close_to_tell": 2}, "mean_difference": -0.48, "mean_absolute_difference_as_percent_of_the_mean_size": 32.6, "mean_absolute_difference_in_changes_between_members_as_percent_of_their_mean_size": 47.3}, "BEEF-vdW against rev-vdW-DF2": {"on_each_member's_sign": {"agree": 6, "disagree": 0}, "on_each_pair's_order": {"agree": 13, "disagree": 1, "too_close_to_tell": 1}, "mean_difference": 0.287, "mean_absolute_difference_as_percent_of_the_mean_size": 19.5, "mean_absolute_difference_in_changes_between_members_as_percent_of_their_mean_size": 30.5}}}, {"quantity": "the change of work function, in eV", "methods_and_checks": ["Plane-wave PAW DFT in VASP 6.6.1, at 0 K with no vibrations. rev-vdW-DF2 relaxed the structures, and r²SCAN+rVV10, optB88-vdW and BEEF-vdW are single points on those. These calculations missed our marks against measured monolayers, as their changes of work function are off by 69 to 87%, mostly too negative, and their energies are unchecked. A second, harder search of 55 random layers found a packing over 0.1 eV lower for 3 of them, by up to 0.3 eV (16%). It moved their changes of work function, which depend strongly on the packing, by about 0.14 eV (12%) on average, and by up to 1.6 eV."], "members": [{"member": "R = butyl", "rev-vdW-DF2": -0.74, "r²SCAN+rVV10": -0.71, "optB88-vdW": -0.76, "BEEF-vdW": -0.55}, {"member": "R = phenyl", "rev-vdW-DF2": -1.12, "r²SCAN+rVV10": -1.1, "optB88-vdW": -1.1, "BEEF-vdW": -0.9}, {"member": "R = octyl", "rev-vdW-DF2": -0.83, "r²SCAN+rVV10": -0.79, "optB88-vdW": -0.85, "BEEF-vdW": -0.62}, {"member": "R = 1H,1H,2H,2H-perfluorodecyl", "rev-vdW-DF2": 0.95, "r²SCAN+rVV10": 1.01, "optB88-vdW": 0.99, "BEEF-vdW": 1.2}, {"member": "R = dodecyl", "rev-vdW-DF2": 0.75, "r²SCAN+rVV10": 0.81, "optB88-vdW": 0.78, "BEEF-vdW": 0.94}, {"member": "R = octadecyl", "rev-vdW-DF2": 0.71, "r²SCAN+rVV10": 0.78, "optB88-vdW": 0.76, "BEEF-vdW": 0.91}], "agreement": {"margin": 0.3, "all methods": {"on_each_member's_sign": {"agree": 6, "disagree": 0}, "on_each_pair's_order": {"agree": 10, "disagree": 0, "too_close_to_tell": 5}}, "r²SCAN+rVV10 against rev-vdW-DF2": {"on_each_member's_sign": {"agree": 6, "disagree": 0}, "on_each_pair's_order": {"agree": 10, "disagree": 0, "too_close_to_tell": 5}, "mean_difference": 0.0467, "mean_absolute_difference_as_percent_of_the_mean_size": 5.5, "mean_absolute_difference_in_changes_between_members_as_percent_of_their_mean_size": 2.2}, "optB88-vdW against rev-vdW-DF2": {"on_each_member's_sign": {"agree": 6, "disagree": 0}, "on_each_pair's_order": {"agree": 10, "disagree": 0, "too_close_to_tell": 5}, "mean_difference": 0.0167, "mean_absolute_difference_as_percent_of_the_mean_size": 3.5, "mean_absolute_difference_in_changes_between_members_as_percent_of_their_mean_size": 3.3}, "BEEF-vdW against rev-vdW-DF2": {"on_each_member's_sign": {"agree": 6, "disagree": 0}, "on_each_pair's_order": {"agree": 10, "disagree": 0, "too_close_to_tell": 5}, "mean_difference": 0.21, "mean_absolute_difference_as_percent_of_the_mean_size": 24.7, "mean_absolute_difference_in_changes_between_members_as_percent_of_their_mean_size": 2.4}}}]}